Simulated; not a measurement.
{"formula": "Bi14O20(SeO4)", "space_group": "P1", "property": "Bader charges", "method": {"name": "r²SCAN, with Bader's analysis of the density", "program": "our DFT code", "known_error": "In our tests on over 100 crystals, our DFT code's and VASP's mean charges of an element differed by 0.01 e in the median, and by about 0.3 e at most, in perchlorates, where our DFT code's match a calculation with all the electrons."}, "notes": ["Sites are numbered by element in the order of the structure's list, and are given only where an element's atoms differ by 0.05 e or more.", "A Bader charge is not an oxidation state: in a salt it's usually smaller, and in an alloy it also counts how the atoms share the space.", "Our own script averages the atoms' charges, and gives any maximum of the density on a bond between two like atoms of a non-metal or metalloid to those atoms.", "The values leave out spin–orbit coupling.", "The remaining notes are on the crystal's structure and ground state.", "With spin–orbit coupling a gap in r²SCAN is usually too narrow, so it needn't be nearer the real one than the gap without."], "caution": "The crystal's structure or ground state is in some doubt; see the notes after the results.", "values": {"mean_charges_e": {"Bi": 1.92, "Se": 2.91, "O": -1.24}, "charges_of_unlike_sites_e": {"Bi1": 1.9, "Bi2": 1.93, "Bi3": 1.99, "Bi4": 1.89, "Bi5": 1.89, "Bi6": 1.92, "Bi7": 1.91, "Bi8": 1.91, "Bi9": 1.89, "Bi10": 1.96, "Bi11": 1.91, "Bi12": 1.99, "Bi13": 1.92, "Bi14": 1.9, "O1": -1.25, "O2": -1.25, "O3": -1.27, "O4": -1.26, "O5": -1.25, "O6": -1.25, "O7": -1.16, "O8": -1.26, "O9": -1.26, "O10": -1.25, "O11": -1.26, "O12": -1.18, "O13": -1.16, "O14": -1.18, "O15": -1.27, "O16": -1.25, "O17": -1.25, "O18": -1.25, "O19": -1.26, "O20": -1.26, "O21": -1.26, "O22": -1.26, "O23": -1.26, "O24": -1.25}, "mean_basin_volumes_Å3": {"Bi": 20.5, "Se": 8.7, "O": 15.2}}, "structure": {"cell": {"a": 8.755, "b": 8.754, "c": 10.58, "alpha": 65.84, "beta": 65.64, "gamma": 89.68}, "sites": [["Bi", "1a", 0, 0, 0], ["Bi", "1a", 0.0261, 0.4923, 0.6618], ["Bi", "1a", 0.1148, 0.9327, 0.3511], ["Bi", "1a", 0.195, 0.4067, 0.9978], ["Bi", "1a", 0.2485, 0.8349, 0.6611], ["Bi", "1a", 0.3363, 0.3382, 0.3228], ["Bi", "1a", 0.4034, 0.8052, 0.0038], ["Bi", "1a", 0.5328, 0.7496, 0.3191], ["Bi", "1a", 0.5975, 0.2137, 0.9991], ["Bi", "1a", 0.6787, 0.7162, 0.6656], ["Bi", "1a", 0.7429, 0.1468, 0.3222], ["Bi", "1a", 0.8096, 0.6212, 0.9772], ["Bi", "1a", 0.9036, 0.0599, 0.6654], ["Bi", "1a", 0.9375, 0.5533, 0.3202], ["Se", "1a", 0.4727, 0.3047, 0.6339], ["O", "1a", 0.0068, 0.8783, 0.8196], ["O", "1a", 0.0722, 0.5804, 0.816], ["O", "1a", 0.0883, 0.3988, 0.4189], ["O", "1a", 0.1357, 0.7681, 0.1738], ["O", "1a", 0.1605, 0.0331, 0.5096], ["O", "1a", 0.2257, 0.7324, 0.5079], ["O", "1a", 0.2671, 0.2491, 0.6884], ["O", "1a", 0.2891, 0.2733, 0.1692], ["O", "1a", 0.349, 0.6495, 0.9065], ["O", "1a", 0.4697, 0.6052, 0.154], ["O", "1a", 0.4694, 0.9471, 0.1637], ["O", "1a", 0.4985, 0.4522, 0.6872], ["O", "1a", 0.5518, 0.1386, 0.7086], ["O", "1a", 0.5748, 0.387, 0.4425], ["O", "1a", 0.5854, 0.9028, 0.4181], ["O", "1a", 0.6457, 0.2768, 0.1508], ["O", "1a", 0.7072, 0.8192, 0.8223], ["O", "1a", 0.7678, 0.518, 0.8181], ["O", "1a", 0.7994, 0.7849, 0.1483], ["O", "1a", 0.8477, 0.1564, 0.9055], ["O", "1a", 0.8627, 0.9763, 0.5076], ["O", "1a", 0.9225, 0.6751, 0.5075], ["O", "1a", 0.9592, 0.0896, 0.1767], ["O", "1a", 0.9791, 0.4582, 0.1481]], "relaxed_in": "r²SCAN", "starting_structure": "a guess, made by putting other elements into another crystal's structure, and relaxing or resizing it with learned potentials"}, "ground_state": {"method": "r²SCAN", "program": "our DFT code", "energy_above_hull_meV_per_atom": 0, "magnetic_order": "none"}, "notes_on_the_results": {"notes": ["The remaining notes are on the crystal's structure and ground state.", "The ground state's band edges weren't searched for again with spin–orbit coupling, so its gap with that may be too wide.", "Without spin–orbit coupling, a wide gap in r²SCAN of an oxide of Bi is typically within about 10% of the measured edge of absorption."]}, "run_times": {"this_property": ["Our DFT code, r²SCAN single point with Bader charges (39 atoms, 72 k-points): 63 s on 16 vCPUs (AMD EPYC)."]}}